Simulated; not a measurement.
{"material": "Pnma TcP₃(100) on Pna2₁ CdP₂(100)", "family": "junctions of semiconductors and insulators", "design": {"substrate": "CdP2", "film": "TcP3", "fit": 1}, "method": "One abrupt interface between two stoichiometric slabs in vacuum, at 0 K, with the film strained to the substrate. Indices are on the axes of each space group's standard setting. Each crystal was relaxed beforehand in r²SCAN+rVV10 in VASP. The learned potential PET-MAD ranked its faces and endings, and with D3 chose the arrangement, and but for magnetic metals and some other magnets set the film's thinning and inner displacements and each slab's far face, which DFT holds as they are. r²SCAN+rVV10 in our DFT code (PAW, 480 eV, dipole correction) relaxed up to 6 Å on each side of the interface, and the same atoms of each slab alone, for up to three pairs of endings. The values are those of the pair with the highest work of separation less the cost of its two cuts, which is the potential's less what the bare slabs gain in DFT. Band edges are those of the unstrained bulk crystals in HSE06, plus any spin–orbit shift from r²SCAN in VASP, lined up by the atoms' potentials in each slab's middle, and followed to the interface along any field there.", "check_against_measurements": {"summary": "The valence offsets were compared with published measurements on 103 pairs, whatever face was measured, and the conduction offsets on 40, many of them derived from measured gaps. They were 0.91 and 0.93 eV off (root mean square). Half of the valence offsets were within 0.38 eV, but 19 missed by over 1 eV, and the worst by 3.9 eV. Sorted afterwards, those with a face that is said to be made neutral by a partly filled plane, or with a warning of a field, did no better than predicting no change, and those with a gap of over 6 eV were about 1.2 eV off. The work and the dipole are unchecked. About a fifth of the library was added after this comparison: most of its magnets, ordered alloys and semimetals, every crystal of over 24 atoms, and those with Pr, Nd or a noble gas.", "properties": {"valence offset": {"bar": "missed, with a mean error in a change of 0.92 eV, against a bar of 0.35 and 1.76 for predicting no change", "least_change_taken_as_resolved": "0.95 eV"}, "conduction offset": {"bar": "missed, with a mean error in a change of 0.70 eV, against a bar of 0.35 and 1.42 for predicting no change", "least_change_taken_as_resolved": "0.95 eV"}}}, "warnings": ["Nothing tests how far the two crystals would react in time, or whether this interface could be grown. Other faces, endings or oxygen contents can give very different values."], "caution": "Some of these results are doubtful; see the notes after them.", "substrate": {"formula": "CdP2", "space_group": "Pna2_1", "lattice_lengths_A": [9.919, 5.402, 5.17], "face": "(100)", "cells_in_the_ending": 1, "outer_planes_before_relaxing": "Cd, P at 0.3 Å, P₂ at 1.5 Å, P at 2.7 Å", "on_the_relaxed_bare_face": "each element's outermost atom lies at a depth of 0.0 Å for P and 0.3 Å for Cd", "hse06_gap_eV": 2.12, "r2scan_rvv10_gap_without_spin_orbit_coupling_eV": 1.6, "spin_orbit_coupling_included": true, "bare_ionisation_energy_eV": 5.06, "bare_electron_affinity_eV": 2.94}, "film": {"formula": "TcP3", "space_group": "Pnma", "lattice_lengths_A": [15.343, 3.106, 5.129], "face": "(100)", "cells_in_the_ending": 1, "outer_planes_before_relaxing": "P, Tc at 0.9 Å, P at 1.4 Å, P at 3.0 Å", "on_the_relaxed_bare_face": "each element's outermost atom lies at a depth of 0.0 Å for P and 0.9 Å for Tc", "note": "The lattice lengths are the unstrained crystal's, and the bare levels the strained film's.", "hse06_gap_eV": 0.95, "r2scan_rvv10_gap_without_spin_orbit_coupling_eV": 0.52, "spin_orbit_coupling_included": true, "bare_ionisation_energy_eV": 5.55, "bare_electron_affinity_eV": 4.6}, "fit": "5 cells of TcP₃(100) on 3 of CdP₂(100), with [001] along [001], in 83.8 Å² and 192 atoms; the film is strained by +4.4% and +0.8% in the plane and −0.5% along its normal", "values": {"valence_offset_eV": 0.2, "conduction_offset_eV": -0.97, "work_of_separation_J_per_m2": 1.16, "shortest_distance_across_A": 2.5, "interface_dipole_eV": 0.68, "alignment": "straddling (type I), with the lower conduction edge in TcP₃ and the higher valence edge in TcP₃"}, "standard_errors": {}, "definitions": {"valence_offset_eV": "The film's valence edge less the substrate's.", "conduction_offset_eV": "The film's conduction edge less the substrate's.", "work_of_separation_J_per_m2": "The energy to part the interface into two relaxed slabs, with the film still strained.", "shortest_distance_across_A": "The shortest distance between an atom of the substrate and one of the film.", "interface_dipole_eV": "How far joining raises the film's levels against the substrate's, from where a common vacuum level puts them."}, "search": ["the learned potential PET-MAD, with D3's dispersion, relaxed 32 placings, and has a work of separation of 1.34 J/m² for this one", "CdP₂ ends, before relaxing and in one cell of its face, in Cd, P at 0.3 Å, P₂ at 1.5 Å, P at 2.7 Å", "TcP₃ ends, before relaxing and in one cell of its face, in P, Tc at 0.9 Å, P at 1.4 Å, P at 3.0 Å"], "other_endings": [], "bonding": "shortest distance across 2.50 Å (P–Cd, the film's atom first); contacts within 1.17 times their covalent radii and 0.7 Å of both atoms' shortest: P–Cd 4.8 per nm² at 2.50–2.75 Å, Tc–P 3.6 per nm² at 2.61–2.64 Å", "structure": {"cell_A": [[5.17, 0.0, 0.0], [0.0, 16.207, 0.0], [0.0, 0.0, 53.76]], "symbols": "Cd P P P P Cd Cd P P P P Cd Cd P P P P Cd Cd P P P P Cd Cd P P P P Cd Cd P P P P Cd Cd P P P P Cd Cd P P P P Cd Cd P P P P Cd Cd P P P P Cd Cd P P P P Cd Cd P P P P Cd P Tc P P P P Tc P P Tc P P P P Tc P P Tc P P P P Tc P P Tc P P P P Tc P P Tc P P P P Tc P P Tc P P P P Tc P P Tc P P P P Tc P P Tc P P P P Tc P P Tc P P P P Tc P P Tc P P P P Tc P P Tc P P P P Tc P P Tc P P P P Tc P P Tc P P P P Tc P P Tc P P P P Tc P P Tc P P P P Tc P", "substrate_atoms": 72, "positions_from_the_learned_potential_A": [[2.79, 0.64, 6.87], [4.52, 2.5, 6.58], [3.41, 3.84, 7.88], [0.71, 1.5, 8.03], [1.79, 3.02, 9.13], [0.01, 4.85, 9.47], [2.59, 2.16, 11.37], [4.38, 0.32, 11.7], [3.36, 4.18, 12.83], [0.77, 1.23, 12.95], [1.79, 5.08, 14.07], [0.0, 3.24, 14.41], [2.59, 0.54, 16.33], [4.38, 2.38, 16.66], [3.36, 3.93, 17.79], [0.77, 1.48, 17.91], [1.79, 3.02, 19.03], [0.0, 4.86, 19.37], [2.67, 2.25, 21.27], [4.43, 0.4, 21.59], [3.39, 4.23, 22.8], [0.93, 1.2, 22.8], [1.86, 5.18, 24.15], [0.16, 3.2, 24.13], [2.79, 6.05, 6.87], [4.52, 7.9, 6.58], [3.41, 9.24, 7.88], [0.71, 6.9, 8.03], [1.79, 8.42, 9.13], [0.01, 10.25, 9.47], [2.59, 7.56, 11.37], [4.38, 5.72, 11.7], [3.36, 9.58, 12.83], [0.77, 6.63, 12.95], [1.79, 10.49, 14.07], [0.0, 8.64, 14.41], [2.59, 5.94, 16.33], [4.38, 7.79, 16.66], [3.36, 9.33, 17.79], [0.77, 6.88, 17.91], [1.79, 8.42, 19.03], [0.0, 10.26, 19.37], [2.69, 7.51, 21.19], [4.44, 5.68, 21.61], [3.27, 9.62, 22.58], [0.92, 6.55, 22.75], [1.76, 10.25, 24.06], [5.08, 8.48, 23.91], [2.79, 11.45, 6.87], [4.52, 13.3, 6.58], [3.41, 14.65, 7.88], [0.71, 12.3, 8.03], [1.79, 13.82, 9.13], [0.01, 15.65, 9.47], [2.59, 12.96, 11.37], [4.38, 11.12, 11.7], [3.36, 14.98, 12.83], [0.77, 12.03, 12.95], [1.79, 15.89, 14.07], [0.0, 14.05, 14.41], [2.59, 11.35, 16.33], [4.38, 13.19, 16.66], [3.36, 14.73, 17.79], [0.77, 12.28, 17.91], [1.79, 13.82, 19.03], [0.0, 15.67, 19.37], [2.6, 12.99, 21.31], [4.4, 11.17, 21.63], [3.34, 15.08, 22.65], [0.88, 11.92, 22.93], [1.84, 15.9, 24.07], [0.08, 14.02, 24.0], [4.33, 9.59, 47.18], [0.7, 11.21, 46.33], [2.46, 9.59, 46.04], [4.85, 11.21, 44.35], [3.35, 9.59, 43.99], [0.64, 11.22, 42.37], [2.3, 9.6, 41.89], [4.0, 11.19, 41.04], [1.42, 9.57, 39.69], [4.89, 11.22, 38.84], [3.22, 9.59, 38.36], [0.8, 11.24, 36.74], [2.29, 9.62, 36.36], [5.04, 11.27, 34.74], [3.36, 9.64, 34.26], [1.66, 11.28, 33.41], [4.25, 9.67, 32.06], [0.78, 11.26, 31.21], [2.44, 9.64, 30.71], [4.87, 11.26, 29.16], [3.37, 9.67, 28.67], [0.64, 11.33, 27.18], [2.38, 9.96, 26.58], [4.06, 11.41, 25.89], [4.33, 6.35, 47.18], [0.7, 7.97, 46.33], [2.46, 6.35, 46.04], [4.85, 7.97, 44.35], [3.35, 6.35, 43.99], [0.64, 7.98, 42.37], [2.3, 6.36, 41.89], [4.0, 7.95, 41.04], [1.42, 6.33, 39.69], [4.89, 7.98, 38.84], [3.22, 6.35, 38.36], [0.8, 8.0, 36.74], [2.29, 6.37, 36.36], [5.04, 8.02, 34.74], [3.36, 6.4, 34.26], [1.66, 8.04, 33.41], [4.25, 6.43, 32.06], [0.78, 8.02, 31.21], [2.44, 6.41, 30.7], [4.92, 8.02, 29.01], [3.38, 6.38, 28.66], [0.76, 8.01, 26.96], [2.44, 6.04, 26.54], [3.82, 8.02, 26.01], [4.33, 3.11, 47.18], [0.7, 4.73, 46.33], [2.46, 3.11, 46.04], [4.85, 4.73, 44.35], [3.35, 3.11, 43.99], [0.64, 4.73, 42.37], [2.3, 3.12, 41.89], [4.0, 4.71, 41.04], [1.42, 3.09, 39.69], [4.89, 4.74, 38.84], [3.22, 3.11, 38.36], [0.8, 4.76, 36.74], [2.29, 3.13, 36.36], [5.04, 4.78, 34.74], [3.36, 3.16, 34.26], [1.66, 4.8, 33.41], [4.25, 3.19, 32.06], [0.78, 4.78, 31.21], [2.44, 3.16, 30.77], [4.87, 4.79, 29.19], [3.4, 3.14, 28.79], [0.74, 4.68, 27.29], [2.41, 3.09, 26.84], [4.12, 4.58, 26.07], [4.33, 16.08, 47.18], [0.7, 1.49, 46.33], [2.46, 16.08, 46.04], [4.85, 1.49, 44.35], [3.35, 16.08, 43.99], [0.64, 1.49, 42.37], [2.3, 16.08, 41.89], [4.0, 1.47, 41.04], [1.42, 16.05, 39.69], [4.89, 1.49, 38.84], [3.22, 16.07, 38.36], [0.8, 1.51, 36.74], [2.29, 16.1, 36.36], [5.04, 1.54, 34.74], [3.36, 16.12, 34.26], [1.66, 1.56, 33.41], [4.25, 16.15, 32.06], [0.78, 1.54, 31.21], [2.44, 16.13, 30.72], [4.9, 1.52, 29.15], [3.38, 16.17, 28.71], [0.68, 1.53, 27.17], [2.43, 0.09, 26.56], [4.07, 1.64, 25.91], [4.33, 12.83, 47.18], [0.7, 14.46, 46.33], [2.46, 12.84, 46.04], [4.85, 14.45, 44.35], [3.35, 12.83, 43.99], [0.64, 14.46, 42.37], [2.3, 12.84, 41.89], [4.0, 14.43, 41.04], [1.42, 12.81, 39.69], [4.89, 14.46, 38.84], [3.22, 12.83, 38.36], [0.8, 14.48, 36.74], [2.29, 12.86, 36.36], [5.04, 14.51, 34.74], [3.36, 12.88, 34.26], [1.66, 14.52, 33.41], [4.25, 12.91, 32.06], [0.78, 14.5, 31.21], [2.44, 12.89, 30.75], [4.89, 14.55, 29.13], [3.39, 12.9, 28.76], [0.74, 14.55, 27.18], [2.4, 12.83, 26.8], [3.99, 14.48, 26.1]], "relaxed_positions_A": [[2.79, 0.64, 6.87], [4.52, 2.5, 6.58], [3.41, 3.84, 7.88], [0.71, 1.5, 8.03], [1.79, 3.02, 9.13], [0.01, 4.85, 9.47], [2.59, 2.16, 11.37], [4.38, 0.32, 11.7], [3.36, 4.18, 12.83], [0.77, 1.23, 12.95], [1.79, 5.08, 14.07], [0.0, 3.24, 14.41], [2.59, 0.54, 16.33], [4.38, 2.38, 16.66], [3.36, 3.93, 17.79], [0.77, 1.48, 17.91], [1.79, 3.02, 19.03], [0.0, 4.86, 19.37], [2.66, 2.22, 21.26], [4.45, 0.42, 21.62], [3.3, 4.24, 22.79], [0.93, 1.24, 22.85], [1.86, 5.24, 24.19], [0.08, 3.24, 24.14], [2.79, 6.05, 6.87], [4.52, 7.9, 6.58], [3.41, 9.24, 7.88], [0.71, 6.9, 8.03], [1.79, 8.42, 9.13], [0.01, 10.25, 9.47], [2.59, 7.56, 11.37], [4.38, 5.72, 11.7], [3.36, 9.58, 12.83], [0.77, 6.63, 12.95], [1.79, 10.49, 14.07], [0.0, 8.64, 14.41], [2.59, 5.94, 16.33], [4.38, 7.79, 16.66], [3.36, 9.33, 17.79], [0.77, 6.88, 17.91], [1.79, 8.42, 19.03], [0.0, 10.26, 19.37], [2.66, 7.5, 21.21], [4.42, 5.66, 21.62], [3.24, 9.62, 22.6], [0.86, 6.58, 22.8], [1.77, 10.27, 24.13], [5.05, 8.54, 23.94], [2.79, 11.45, 6.87], [4.52, 13.3, 6.58], [3.41, 14.65, 7.88], [0.71, 12.3, 8.03], [1.79, 13.82, 9.13], [0.01, 15.65, 9.47], [2.59, 12.96, 11.37], [4.38, 11.12, 11.7], [3.36, 14.98, 12.83], [0.77, 12.03, 12.95], [1.79, 15.89, 14.07], [0.0, 14.05, 14.41], [2.59, 11.35, 16.33], [4.38, 13.19, 16.66], [3.36, 14.73, 17.79], [0.77, 12.28, 17.91], [1.79, 13.82, 19.03], [0.0, 15.67, 19.37], [2.6, 12.95, 21.29], [4.42, 11.16, 21.65], [3.3, 15.11, 22.64], [0.9, 11.91, 22.94], [1.84, 15.91, 24.13], [0.07, 14.05, 23.9], [4.34, 9.61, 47.27], [0.7, 11.23, 46.42], [2.47, 9.62, 46.14], [4.86, 11.23, 44.45], [3.36, 9.61, 44.09], [0.64, 11.24, 42.47], [2.31, 9.62, 41.99], [4.01, 11.21, 41.13], [1.43, 9.59, 39.79], [4.9, 11.24, 38.94], [3.23, 9.61, 38.45], [0.81, 11.26, 36.83], [2.3, 9.64, 36.45], [5.04, 11.29, 34.84], [3.37, 9.66, 34.35], [1.67, 11.3, 33.5], [4.25, 9.69, 32.16], [0.79, 11.28, 31.31], [2.46, 9.67, 30.78], [4.89, 11.3, 29.22], [3.4, 9.7, 28.74], [0.64, 11.42, 27.22], [2.39, 10.04, 26.67], [4.04, 11.46, 25.91], [4.34, 6.37, 47.27], [0.7, 7.99, 46.42], [2.47, 6.37, 46.14], [4.86, 7.99, 44.45], [3.36, 6.37, 44.09], [0.64, 8.0, 42.47], [2.31, 6.38, 41.99], [4.01, 7.97, 41.13], [1.43, 6.35, 39.79], [4.9, 8.0, 38.94], [3.23, 6.37, 38.45], [0.81, 8.02, 36.83], [2.3, 6.4, 36.45], [5.04, 8.05, 34.84], [3.37, 6.42, 34.35], [1.67, 8.06, 33.5], [4.25, 6.45, 32.16], [0.79, 8.04, 31.31], [2.46, 6.44, 30.78], [4.94, 8.05, 29.09], [3.41, 6.4, 28.74], [0.71, 8.04, 27.04], [2.42, 6.04, 26.62], [3.78, 8.05, 26.04], [4.34, 3.13, 47.27], [0.7, 4.75, 46.42], [2.47, 3.13, 46.14], [4.86, 4.75, 44.45], [3.36, 3.13, 44.09], [0.64, 4.76, 42.47], [2.31, 3.14, 41.99], [4.01, 4.73, 41.13], [1.43, 3.11, 39.79], [4.9, 4.76, 38.94], [3.23, 3.13, 38.45], [0.81, 4.78, 36.83], [2.3, 3.15, 36.45], [5.04, 4.8, 34.84], [3.37, 3.18, 34.35], [1.67, 4.82, 33.5], [4.25, 3.21, 32.16], [0.79, 4.8, 31.31], [2.45, 3.18, 30.84], [4.88, 4.79, 29.25], [3.4, 3.13, 28.85], [0.74, 4.66, 27.32], [2.39, 3.02, 26.88], [4.1, 4.59, 26.1], [4.34, 16.1, 47.27], [0.7, 1.51, 46.42], [2.47, 16.1, 46.14], [4.86, 1.51, 44.45], [3.36, 16.1, 44.09], [0.64, 1.51, 42.47], [2.31, 16.1, 41.99], [4.01, 1.49, 41.13], [1.43, 16.07, 39.79], [4.9, 1.52, 38.94], [3.23, 16.09, 38.45], [0.81, 1.54, 36.83], [2.3, 16.12, 36.45], [5.04, 1.56, 34.84], [3.37, 16.14, 34.35], [1.67, 1.58, 33.5], [4.25, 16.17, 32.16], [0.79, 1.56, 31.31], [2.45, 16.15, 30.82], [4.9, 1.52, 29.23], [3.38, 16.15, 28.82], [0.65, 1.49, 27.23], [2.4, -0.06, 26.7], [4.04, 1.55, 25.93], [4.34, 12.86, 47.27], [0.7, 14.48, 46.42], [2.47, 12.86, 46.14], [4.86, 14.48, 44.45], [3.36, 12.86, 44.09], [0.64, 14.48, 42.47], [2.31, 12.86, 41.99], [4.01, 14.45, 41.13], [1.43, 12.83, 39.79], [4.9, 14.48, 38.94], [3.23, 12.85, 38.45], [0.81, 14.5, 36.83], [2.3, 12.88, 36.45], [5.04, 14.53, 34.84], [3.37, 12.9, 34.35], [1.67, 14.55, 33.5], [4.25, 12.93, 32.16], [0.79, 14.52, 31.31], [2.45, 12.91, 30.83], [4.89, 14.56, 29.26], [3.39, 12.94, 28.84], [0.69, 14.57, 27.3], [2.38, 13.04, 26.88], [4.05, 14.48, 26.07]], "largest_force_eV_per_A": 0.052}, "notes_on_the_results": {"warnings": ["Alone, the slab of TcP₃ has states deep in its gap, as a face that isn't fully reconstructed does. Its bare levels, the dipole and the work may therefore be far from a real surface's, and so may the line-up where the crystals hardly bond.", "The joined cell has next to no gap in r²SCAN, so the offsets depend on how the states there are filled."]}, "run_times": ["structure search with the learned potential PET-MAD and D3 (192 atoms): 521 s on 16 vCPUs (AMD EPYC).", "r²SCAN+rVV10 potentials and edges of a bulk crystal in our DFT code, 2 runs (12 to 16 atoms): 4 to 7 s each on 16 vCPUs (AMD EPYC).", "HSE06 band edges of a bulk crystal in our DFT code, 2 runs (12 to 16 atoms): 11 to 13 s each on 16 vCPUs (AMD EPYC).", "r²SCAN+rVV10 relaxation of a slab in our DFT code, 3 runs (72 to 192 atoms): 71 to 1,708 s each on 16 vCPUs (AMD EPYC, Intel Xeon).", "r²SCAN+rVV10 single point of a slab in our DFT code, 3 runs (72 to 192 atoms): 28 to 714 s each on 16 vCPUs (AMD EPYC, Intel Xeon)."]}